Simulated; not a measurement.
{"formula": "FrCeSe2", "space_group": "R-3m", "property": "altermagnetism and spin splitting", "method": {"name": "r²SCAN+rVV10", "program": "dft", "known_error": "Its classing of a given order agreed with a second analysis for all 137 antiferromagnets in our tests, so it is as sure as the calculated order and structure."}, "notes": ["These values belong to the calculated collinear order, which may well not be the real one, and another order would have others.", "The values leave out spin–orbit coupling.", "The remaining notes are on the crystal's structure and ground state.", "Nearly all the compounds of Fr from which the hull is built are copies of like elements' compounds, so a missing competing phase is likelier than usual.", "r²SCAN leaves the 4f electron of trivalent Ce at the Fermi level, which can make an insulator a metal. A partly filled 4f shell has several states in r²SCAN, and a calculation can end in one that is up to 0.1 eV per atom above the lowest.", "r²SCAN+rVV10 can choose the wrong magnetic order, or give one to a crystal that really has none."], "caution": "The crystal's structure or ground state is in some doubt; see the notes after the results.", "structure": {"cell": {"a": 4.417, "c": 25.431}, "sites": [["Fr", "3a", 0, 0, 0], ["Ce", "3b", 0, 0, 0.5], ["Se", "6c", 0, 0, 0.229]], "relaxed_in": "r²SCAN+rVV10", "starting_structure": "a guess, made by putting other elements into another crystal's structure, with its cell estimated from like compounds, by learned potentials and a fit to DFT's volumes"}, "values": {"is_altermagnet": false, "largest_spin_moment_within_a_sphere_μB": 1.02}, "ground_state": {"method": "r²SCAN+rVV10", "program": "dft", "energy_above_hull_meV_per_atom": 0, "magnetic_order": "antiferromagnetic", "kind_of_order_is_decided_in_this_method": false}, "notes_on_the_results": {"notes": ["In the calculated order, spins are opposed in 2/3 of the Ce–Ce pairs at 4.42 Å. The real crystal's pattern can be another.", "It isn't an altermagnet, since a translation takes one spin's atoms to the other's, which makes the two spins' bands the same at every k-point. None of the orders that were searched is one.", "The remaining notes are on the crystal's structure and ground state.", "The magnetic order is undecided, since the lowest states are too close to rank with confidence.", "The gap depends on the order: in r²SCAN+rVV10 and on the same k-points, another state, with a net moment of 1.0 μB per formula unit, has a gap that is 0.07 eV narrower.", "Beside the open 4f shell of trivalent Ce, the gap in r²SCAN+rVV10 usually opens at the 4f levels, and one of this size was typically a third of HSE06's in our tests."]}}